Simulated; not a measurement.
{"material": "P4/nmm ZrSiS(001) on P-1 In₄Sn₃O₁₂(001)", "family": "metals on semiconductors and insulators", "design": {"substrate": "In4Sn3O12", "film": "ZrSiS", "fit": 1}, "method": "One abrupt interface between two stoichiometric slabs in vacuum, at 0 K, with the film strained to the substrate. Indices are on the axes of each space group's standard setting. Each crystal was relaxed beforehand in r²SCAN+rVV10 in VASP. The learned potential PET-MAD ranked its faces and endings, and with D3 chose the arrangement, and but for magnetic metals and some other magnets set the film's thinning and inner displacements and each slab's far face, which DFT holds as they are. r²SCAN+rVV10 in our DFT code (PAW, 480 eV, dipole correction) relaxed up to 6 Å on each side of the interface, and the same atoms of each slab alone, for up to three pairs of endings. The values are those of the pair with the highest work of separation less the cost of its two cuts, which is the potential's less what the bare slabs gain in DFT. Band edges are those of the unstrained bulk crystals in HSE06, plus any spin–orbit shift from r²SCAN in VASP, lined up by the atoms' potentials in each slab's middle, and followed to the interface along any field there.", "check_against_measurements": {"summary": "The barriers were compared with published measurements on 249 pairs, whatever face was measured and with a pair's two barriers related by its measured gap, and were 0.45 eV off for electrons and 0.53 for holes (root mean square), with the largest misses on wide gaps. Their differences between two substrates under one metal beat predicting none, though for electrons only narrowly without the gaps of over 5 eV, but those between two metals on one substrate didn't: they were 0.44 eV off against 0.38, though 70% of those measured at 0.2 eV or more had the right sign. The works were compared with those of 62 pairs, mostly from liquid drops on ceramics or glass and then raised by 28% (the median by which the solid metals' calculated surface energies exceed their liquids' measured surface tensions), and were 0.76 J/m² too high on average, most of all on nitrides, SiC and diamond, and their differences were worse than predicting none (1.04 against 0.54 J/m²). The dipole is unchecked. Where two metals' barriers were calculated to differ by 0.65 eV or more, the measured difference was typically a third of that, so a ranking of metals is the calculation's, and may not hold in real contacts. The 25 electron barriers that were calculated at 0.6 eV or less, with 1.5 eV or more for holes, were 0.5 eV too low on average. About a fifth of the library was added after this comparison: most of its magnets, ordered alloys and semimetals, every crystal of over 24 atoms, and those with Pr, Nd or a noble gas. Eleven electron barriers with those metals, seven of them Cr's, were then 0.77 eV off, or 0.43 without Cr on BN, which was 2.2 eV too low. Three more were stopped unfinished.", "properties": {"electron barrier": {"bar": "missed, with an error in a change of substrate of 0.63 eV, against a bar of 0.40 and 1.31 for predicting no change", "least_change_taken_as_resolved": "0.65 eV"}, "hole barrier": {"bar": "missed, with an error in a change of substrate of 0.80 eV, against a bar of 0.40 and 1.71 for predicting no change", "least_change_taken_as_resolved": "0.8 eV"}}, "failed": {"a barrier's change between two metals on one substrate": "an error of 0.44 eV, against a bar of 0.40 and 0.38 for predicting no change", "work of separation": "an error in a change of 1.04 J/m², against a bar of 0.45 and 0.54 for predicting no change"}}, "known_limit": "Against measurements of liquid metals on crystals with a gap, this method's works of separation did worse than predicting no change. They are those of ideal, clean faces, and can be many times the measured ones, above all on diamond, SiC and nitrides.", "warnings": ["Only those faces of In₄Sn₃O₁₂ that have small cells were tried, so it may have one of lower energy.", "In₄Sn₃O₁₂ is an ordered cell, which stands for a crystal whose mixed atoms are usually disordered.", "Nothing tests how far the two crystals would react in time, or whether this interface could be grown. Other faces, endings or oxygen contents can give very different values."], "caution": "Some of these results are doubtful; see the notes after them.", "substrate": {"formula": "In4Sn3O12", "space_group": "P-1", "lattice_lengths_A": [6.178, 6.266, 12.492], "face": "(001)", "cells_in_the_ending": 1, "outer_planes_before_relaxing": "InO, O at 0.5 Å, SnO at 1.3 Å, InO₂ at 1.9 Å (the cut goes through a plane of InO₂, and leaves it partly filled, with InO)", "on_the_relaxed_bare_face": "each element's outermost atom lies at a depth of 0.0 Å for O, 0.6 Å for In and 1.4 Å for Sn", "hse06_gap_eV": 2.78, "r2scan_rvv10_gap_without_spin_orbit_coupling_eV": 1.78, "spin_orbit_coupling_included": true, "bare_ionisation_energy_eV": 8.51, "bare_electron_affinity_eV": 5.73}, "film": {"formula": "ZrSiS", "space_group": "P4/nmm", "lattice_lengths_A": [3.544, 3.544, 8.116], "face": "(001)", "cells_in_the_ending": 1, "outer_planes_before_relaxing": "S, Zr at 0.9 Å", "on_the_relaxed_bare_face": "each element's outermost atom lies at a depth of 0.0 Å for S, 1.0 Å for Zr and 3.1 Å for Si", "note": "The lattice lengths are the unstrained crystal's, and the bare levels the strained film's.", "bare_work_function_eV": 4.8}, "fit": "9 cells of ZrSiS(001) on 3 of In₄Sn₃O₁₂(001), with [210] along [110], in 114.6 Å² and 336 atoms; the film is strained by +3.0% and −1.6% in the plane and −0.3% along its normal", "values": {"electron_barrier_eV": -0.37, "hole_barrier_eV": 3.15, "work_of_separation_J_per_m2": 0.81, "shortest_distance_across_A": 2.12, "interface_dipole_eV": -0.55}, "standard_errors": {"electron_barrier_eV": 0.37, "hole_barrier_eV": 0.37, "interface_dipole_eV": 0.37}, "definitions": {"electron_barrier_eV": "The substrate's conduction edge less the Fermi level.", "hole_barrier_eV": "The Fermi level less the substrate's valence edge.", "work_of_separation_J_per_m2": "The energy to part the interface into two relaxed slabs, with the film still strained.", "shortest_distance_across_A": "The shortest distance between an atom of the substrate and one of the film.", "interface_dipole_eV": "How far joining raises the film's levels against the substrate's, from where a common vacuum level puts them.", "standard_errors": "Rough allowances for tied endings, a field in a slab, charge in r²SCAN's bands or a semimetal's gap on the k-mesh. They aren't statistical, and leave out the method's own error."}, "search": ["the learned potential PET-MAD, with D3's dispersion, relaxed 30 placings of 3 pairs of endings, and has a work of separation of 0.88 J/m² for this one", "In₄Sn₃O₁₂ ends, before relaxing and in one cell of its face, in InO, O at 0.5 Å, SnO at 1.3 Å, InO₂ at 1.9 Å (the cut goes through a plane of InO₂, and leaves it partly filled, with InO)", "ZrSiS ends, before relaxing and in one cell of its face, in S, Zr at 0.9 Å"], "other_endings": ["in the same DFT with In₄Sn₃O₁₂ ending in SnO₂, InO at 0.6 Å, O at 1.4 Å, InO at 1.9 Å, which ranks 0.16 J/m² behind: electron barrier −0.37 eV, hole barrier 3.15 eV, dipole −0.22 eV and work of separation 0.53 J/m², with a bare ionisation energy of 8.17 eV for In₄Sn₃O₁₂ and Zr–O nearest across (its joined cell's furthest atom, of O, moved 1.52 Å; less sure, for charge in r²SCAN's own bands, a negative barrier, a rearranged joined cell and the start of a reaction or of mixing)", "in the same DFT with In₄Sn₃O₁₂ ending in InO₂, SnO at 0.7 Å, O at 1.5 Å, InO at 1.9 Å, which ranks 0.24 J/m² behind: electron barrier −0.34 eV, hole barrier 3.12 eV, dipole −0.35 eV and work of separation 0.58 J/m², with a bare ionisation energy of 8.27 eV for In₄Sn₃O₁₂ and Zr–O nearest across (its joined cell's furthest atom, of O, moved 1.79 Å; less sure, for charge in r²SCAN's own bands, a negative barrier, a rearranged joined cell and the start of a reaction or of mixing)"], "bonding": "shortest distance across 2.12 Å (Zr–O, the film's atom first); contacts within 1.17 times their covalent radii and 0.7 Å of both atoms' shortest: Zr–O 3.5 per nm² at 2.12–2.70 Å, S–In 2.6 per nm² at 2.50–2.60 Å", "structure": {"cell_A": [[5.167, 6.184, 0.0], [-13.366, 6.184, 0.0], [0.0, 0.0, 53.76]], "symbols": "O Sn O O In O In O Sn O O O O Sn O In O In O O Sn O O In O O Sn In O O O O In Sn O O In O O Sn O O In O In O Sn O O O O Sn O In O In O O Sn O O In O O Sn In O O O O In Sn O O In O O Sn O O In O In O Sn O O O O Sn O In O In O O Sn O O In O O Sn In O O O O In Sn O O In O O Sn O O In O In O Sn O O O O Sn O In O In O O Sn O O In O O Sn In O O O O In Sn O O In O O Sn O O In O In O Sn O O O O Sn O In O In O O Sn O O In O O Sn In O O O O In Sn O O In O O Sn O O In O In O Sn O O O O Sn O In O In O O Sn O O In O O Sn In O O O O In Sn O O In O S Zr Si Si Zr S S Zr Si Si Zr S S Zr Si Si Zr S S Zr Si Si Zr S S Zr Si Si Zr S S Zr Si Si Zr S S Zr Si Si Zr S S Zr Si Si Zr S S Zr Si Si Zr S S Zr Si Si Zr S S Zr Si Si Zr S S Zr Si Si Zr S S Zr Si Si Zr S S Zr Si Si Zr S S Zr Si Si Zr S S Zr Si Si Zr S S Zr Si Si Zr S S Zr Si Si Zr S", "substrate_atoms": 228, "positions_from_the_learned_potential_A": [[-9.26, 6.32, 7.0], [-3.0, 8.09, 7.74], [-7.56, 3.78, 7.89], [-4.88, 8.78, 7.77], [-9.96, 4.72, 8.17], [-11.8, 5.73, 8.55], [-5.89, 7.66, 9.34], [-1.86, 7.79, 9.38], [-7.79, 10.64, 9.73], [-8.8, 5.1, 9.9], [-5.99, 9.73, 10.0], [-4.29, 7.72, 10.86], [-6.66, 6.22, 10.96], [-2.49, 6.83, 11.09], [-7.44, 3.48, 11.49], [-4.44, 9.8, 11.54], [-9.84, 5.56, 12.34], [-5.51, 6.76, 12.64], [-5.78, 8.9, 12.91], [-1.88, 7.4, 12.98], [-7.69, 9.38, 13.42], [-7.47, 11.39, 13.8], [-3.45, 9.75, 14.04], [-8.81, 5.77, 14.23], [-4.48, 7.01, 14.55], [-6.87, 9.11, 15.3], [-4.79, 8.86, 15.36], [-11.94, 5.59, 15.84], [-10.05, 4.69, 16.02], [-1.66, 6.21, 16.02], [-5.54, 7.51, 16.91], [-3.33, 9.03, 16.92], [-1.44, 8.13, 17.09], [-8.59, 4.86, 17.58], [-7.51, 10.79, 17.63], [-2.72, 6.71, 18.38], [-4.57, 7.95, 18.7], [-4.76, 10.16, 18.89], [-6.92, 8.52, 19.14], [-6.7, 10.53, 19.52], [-5.32, 6.32, 19.96], [-7.59, 4.83, 20.02], [-1.69, 6.97, 20.29], [-3.55, 8.16, 20.6], [-3.77, 10.1, 21.37], [-5.95, 10.27, 21.44], [-4.7, 6.85, 21.88], [-6.71, 7.51, 21.98], [-9.05, 6.0, 22.03], [-7.41, 3.95, 22.98], [-4.58, 8.62, 23.03], [-6.59, 9.29, 23.13], [-11.52, 5.86, 23.58], [-7.52, 6.03, 23.64], [-1.57, 7.97, 24.41], [-3.43, 9.17, 24.72], [-8.87, 5.13, 24.99], [-5.98, 9.81, 25.06], [-10.78, 5.61, 25.46], [-4.4, 7.63, 25.91], [-12.67, 6.0, 26.12], [-6.71, 8.2, 26.29], [-2.48, 9.35, 26.76], [-9.96, 5.28, 27.4], [-7.9, 5.09, 27.37], [-3.75, 7.86, 28.03], [-1.85, 6.95, 28.43], [-5.81, 8.63, 28.13], [-3.7, 9.73, 29.32], [-7.74, 11.35, 28.96], [-5.61, 10.67, 29.22], [-6.51, 7.35, 29.66], [-4.62, 6.64, 29.68], [-6.68, 9.32, 30.54], [-7.31, 3.81, 30.59], [-0.5, 5.75, 31.23], [3.1, 6.32, 7.0], [-9.17, 8.09, 7.74], [-8.57, 9.96, 7.89], [-11.06, 8.78, 7.77], [2.4, 4.72, 8.17], [0.56, 5.73, 8.55], [-12.07, 7.66, 9.34], [-8.04, 7.79, 9.38], [-0.6, 4.45, 9.73], [3.56, 5.1, 9.9], [1.19, 3.54, 10.0], [-10.47, 7.72, 10.86], [-12.84, 6.22, 10.96], [-8.67, 6.83, 11.09], [-8.45, 9.67, 11.49], [2.75, 3.62, 11.54], [2.52, 5.56, 12.34], [-11.69, 6.76, 12.64], [1.41, 2.71, 12.91], [-8.06, 7.4, 12.98], [-0.5, 3.19, 13.42], [-0.28, 5.2, 13.8], [-9.63, 9.75, 14.04], [3.54, 5.77, 14.23], [-10.65, 7.01, 14.55], [0.32, 2.93, 15.3], [-10.96, 8.86, 15.36], [0.42, 5.59, 15.84], [2.31, 4.69, 16.02], [-7.84, 6.21, 16.02], [-11.72, 7.51, 16.91], [-9.51, 9.03, 16.92], [-7.62, 8.13, 17.09], [3.76, 4.86, 17.58], [-0.33, 4.61, 17.63], [-8.9, 6.71, 18.38], [-10.74, 7.95, 18.7], [2.43, 3.97, 18.89], [0.27, 2.34, 19.14], [0.49, 4.35, 19.52], [-11.49, 6.32, 19.96], [-8.61, 11.01, 20.02], [-7.87, 6.97, 20.29], [-9.73, 8.16, 20.6], [-9.95, 10.1, 21.37], [1.24, 4.09, 21.44], [-10.88, 6.85, 21.88], [0.48, 1.33, 21.98], [3.3, 6.0, 22.03], [-8.42, 10.14, 22.98], [-10.76, 8.62, 23.03], [0.6, 3.1, 23.13], [0.83, 5.86, 23.58], [4.83, 6.03, 23.64], [-7.74, 7.97, 24.41], [-9.6, 9.17, 24.72], [3.49, 5.13, 24.99], [1.21, 3.63, 25.06], [1.54, 5.61, 25.47], [-10.58, 7.62, 25.96], [-0.4, 6.06, 26.15], [0.45, 2.04, 26.32], [-8.51, 9.38, 26.55], [2.38, 5.17, 27.27], [-8.96, 11.22, 27.17], [-10.01, 7.77, 28.02], [-8.02, 7.04, 28.22], [1.24, 2.47, 28.29], [-9.74, 9.66, 28.84], [-0.17, 4.95, 28.81], [1.88, 4.63, 29.23], [0.5, 0.99, 29.47], [-10.89, 6.67, 29.72], [-0.78, 1.89, 30.7], [-8.61, 10.05, 30.47], [-7.5, 6.64, 31.22], [-3.08, 6.32, 7.0], [-1.98, 1.91, 7.74], [-1.38, 3.78, 7.89], [-3.87, 2.6, 7.77], [-3.78, 4.72, 8.17], [-5.62, 5.73, 8.55], [0.29, 7.66, 9.34], [-0.85, 1.6, 9.38], [-6.78, 4.45, 9.73], [-2.62, 5.1, 9.9], [-4.98, 3.54, 10.0], [-3.28, 1.54, 10.86], [-0.49, 6.22, 10.96], [3.69, 6.83, 11.09], [-1.26, 3.48, 11.49], [-3.43, 3.62, 11.54], [-3.66, 5.56, 12.34], [0.67, 6.76, 12.64], [-4.77, 2.71, 12.91], [-0.87, 1.21, 12.98], [-6.68, 3.19, 13.42], [-6.45, 5.2, 13.8], [-2.44, 3.56, 14.04], [-2.63, 5.77, 14.23], [1.7, 7.01, 14.55], [-5.86, 2.93, 15.3], [-3.77, 2.67, 15.36], [-5.76, 5.59, 15.84], [-3.87, 4.69, 16.02], [4.52, 6.21, 16.02], [0.64, 7.51, 16.91], [-2.32, 2.85, 16.92], [-0.43, 1.95, 17.09], [-2.41, 4.86, 17.58], [-6.5, 4.61, 17.63], [3.46, 6.71, 18.38], [-3.55, 1.77, 18.7], [-3.75, 3.97, 18.89], [-0.74, 8.52, 19.14], [-5.68, 4.35, 19.52], [0.86, 6.32, 19.96], [-1.42, 4.83, 20.02], [-0.68, 0.78, 20.29], [-2.54, 1.98, 20.6], [-2.76, 3.92, 21.37], [-4.93, 4.09, 21.44], [1.47, 6.85, 21.88], [-0.53, 7.51, 21.98], [-2.87, 6.0, 22.03], [-1.23, 3.95, 22.98], [-3.57, 2.44, 23.03], [-5.58, 3.1, 23.13], [-5.35, 5.86, 23.58], [-1.34, 6.03, 23.64], [-0.55, 1.79, 24.41], [-2.42, 2.99, 24.72], [-2.69, 5.13, 24.99], [-4.97, 3.63, 25.06], [-4.6, 5.63, 25.45], [1.78, 7.61, 25.88], [-6.52, 5.99, 26.17], [-0.54, 8.23, 26.28], [-1.44, 3.24, 26.65], [-3.78, 5.41, 27.32], [-1.72, 5.1, 27.37], [-2.74, 1.85, 27.91], [-0.88, 0.87, 27.89], [-4.84, 2.49, 28.09], [-2.61, 3.81, 29.01], [-6.6, 5.0, 28.98], [-4.58, 4.48, 29.08], [-0.2, 7.15, 29.64], [1.74, 6.78, 29.46], [-5.44, 2.74, 30.66], [-1.12, 3.91, 30.42], [2.99, 4.75, 31.16], [-6.74, 10.21, 46.76], [-8.1, 12.27, 45.82], [-11.5, 5.74, 43.67], [-8.51, 10.55, 43.66], [-6.74, 10.21, 41.51], [-8.1, 12.27, 40.63], [-6.74, 10.21, 38.65], [-8.1, 12.27, 37.78], [-11.5, 5.73, 35.63], [-8.52, 10.55, 35.59], [-6.67, 10.15, 33.48], [-7.95, 12.19, 32.46], [3.08, 4.71, 46.76], [1.72, 6.77, 45.82], [3.49, 6.43, 43.67], [1.31, 5.05, 43.66], [3.09, 4.71, 41.51], [1.72, 6.77, 40.63], [3.08, 4.71, 38.65], [1.72, 6.77, 37.78], [3.5, 6.43, 35.58], [1.31, 5.07, 35.58], [3.0, 4.76, 33.24], [1.76, 6.93, 32.53], [-0.46, 5.4, 46.76], [-1.83, 7.46, 45.82], [-0.06, 7.11, 43.67], [-2.23, 5.74, 43.66], [-0.46, 5.4, 41.51], [-1.82, 7.46, 40.63], [-0.46, 5.4, 38.65], [-1.83, 7.46, 37.78], [-0.06, 7.13, 35.61], [-2.21, 5.75, 35.61], [-0.44, 5.51, 33.32], [-2.0, 7.59, 32.62], [-4.0, 6.09, 46.76], [-5.37, 8.15, 45.82], [-3.6, 7.8, 43.67], [-5.78, 6.43, 43.66], [-4.0, 6.08, 41.51], [-5.37, 8.14, 40.63], [-4.0, 6.08, 38.65], [-5.37, 8.15, 37.78], [-3.6, 7.8, 35.68], [-5.79, 6.42, 35.62], [-3.97, 6.12, 33.52], [-5.25, 8.12, 32.63], [-7.55, 6.77, 46.76], [-8.92, 8.83, 45.82], [-7.14, 8.49, 43.67], [-9.32, 7.12, 43.66], [-7.55, 6.77, 41.51], [-8.91, 8.83, 40.63], [-7.55, 6.77, 38.65], [-8.92, 8.83, 37.78], [-7.15, 8.47, 35.62], [-9.32, 7.11, 35.61], [-7.54, 6.77, 33.25], [-8.98, 8.8, 32.64], [-11.09, 7.46, 46.76], [0.91, 3.34, 45.82], [-10.69, 9.18, 43.67], [0.5, 1.62, 43.66], [-11.09, 7.46, 41.51], [0.91, 3.34, 40.63], [-11.09, 7.46, 38.65], [0.91, 3.34, 37.78], [-10.7, 9.19, 35.6], [0.5, 1.61, 35.59], [-11.1, 7.41, 33.47], [0.91, 3.3, 32.54], [-1.27, 1.96, 46.76], [-2.64, 4.03, 45.82], [-0.87, 3.68, 43.67], [-3.04, 2.31, 43.66], [-1.27, 1.96, 41.51], [-2.64, 4.02, 40.63], [-1.27, 1.96, 38.65], [-2.64, 4.02, 37.78], [-0.86, 3.68, 35.58], [-3.02, 2.31, 35.59], [-1.22, 1.93, 33.36], [-2.69, 4.03, 32.51], [-4.81, 2.65, 46.76], [-6.18, 4.71, 45.82], [-4.41, 4.37, 43.67], [-1.42, 9.18, 43.66], [-4.81, 2.65, 41.51], [-6.18, 4.71, 40.63], [-4.82, 2.65, 38.65], [-6.18, 4.71, 37.78], [-4.41, 4.36, 35.62], [-1.42, 9.18, 35.65], [-4.85, 2.63, 33.43], [-6.18, 4.66, 32.69], [-3.19, 9.52, 46.76], [-9.73, 5.4, 45.82], [-7.96, 5.05, 43.67], [-4.97, 9.86, 43.66], [-3.19, 9.52, 41.51], [-9.72, 5.4, 40.63], [-3.19, 9.52, 38.65], [-9.73, 5.4, 37.78], [-7.95, 5.08, 35.65], [-4.99, 9.86, 35.67], [-3.26, 9.54, 33.6], [-9.78, 5.3, 32.5]], "relaxed_positions_A": [[-9.26, 6.32, 7.0], [-3.0, 8.09, 7.74], [-7.56, 3.78, 7.89], [-4.88, 8.78, 7.77], [-9.96, 4.72, 8.17], [-11.8, 5.73, 8.55], [-5.89, 7.66, 9.34], [-1.86, 7.79, 9.38], [-7.79, 10.64, 9.73], [-8.8, 5.1, 9.9], [-5.99, 9.73, 10.0], [-4.29, 7.72, 10.86], [-6.66, 6.22, 10.96], [-2.49, 6.83, 11.09], [-7.44, 3.48, 11.49], [-4.44, 9.8, 11.54], [-9.84, 5.56, 12.34], [-5.51, 6.76, 12.64], [-5.78, 8.9, 12.91], [-1.88, 7.4, 12.98], [-7.69, 9.38, 13.42], [-7.47, 11.39, 13.8], [-3.45, 9.75, 14.04], [-8.81, 5.77, 14.23], [-4.48, 7.01, 14.55], [-6.87, 9.11, 15.3], [-4.79, 8.86, 15.36], [-11.94, 5.59, 15.84], [-10.05, 4.69, 16.02], [-1.66, 6.21, 16.02], [-5.54, 7.51, 16.91], [-3.33, 9.03, 16.92], [-1.44, 8.13, 17.09], [-8.59, 4.86, 17.58], [-7.51, 10.79, 17.63], [-2.72, 6.71, 18.38], [-4.57, 7.95, 18.7], [-4.76, 10.16, 18.89], [-6.92, 8.52, 19.14], [-6.7, 10.53, 19.52], [-5.32, 6.32, 19.96], [-7.59, 4.83, 20.02], [-1.69, 6.97, 20.29], [-3.55, 8.16, 20.6], [-3.77, 10.1, 21.37], [-5.95, 10.27, 21.44], [-4.7, 6.85, 21.88], [-6.71, 7.51, 21.98], [-9.05, 6.0, 22.03], [-7.41, 3.95, 22.98], [-4.58, 8.62, 23.03], [-6.59, 9.29, 23.13], [-11.52, 5.86, 23.58], [-7.52, 6.03, 23.64], [-1.57, 7.97, 24.41], [-3.43, 9.17, 24.72], [-8.87, 5.13, 24.99], [-5.98, 9.81, 25.06], [-10.79, 5.61, 25.48], [-4.38, 7.64, 25.91], [-12.69, 6.0, 26.1], [-6.71, 8.21, 26.31], [-2.48, 9.35, 26.74], [-9.96, 5.29, 27.39], [-7.9, 5.11, 27.3], [-3.7, 7.9, 28.08], [-1.79, 6.95, 28.45], [-5.76, 8.65, 28.12], [-3.65, 9.8, 29.34], [-7.71, 11.34, 28.95], [-5.59, 10.68, 29.25], [-6.49, 7.37, 29.63], [-4.59, 6.66, 29.68], [-6.68, 9.3, 30.51], [-7.37, 4.29, 30.61], [-0.49, 5.78, 31.17], [3.1, 6.32, 7.0], [-9.17, 8.09, 7.74], [-8.57, 9.96, 7.89], [-11.06, 8.78, 7.77], [2.4, 4.72, 8.17], [0.56, 5.73, 8.55], [-12.07, 7.66, 9.34], [-8.04, 7.79, 9.38], [-0.6, 4.45, 9.73], [3.56, 5.1, 9.9], [1.19, 3.54, 10.0], [-10.47, 7.72, 10.86], [-12.84, 6.22, 10.96], [-8.67, 6.83, 11.09], [-8.45, 9.67, 11.49], [2.75, 3.62, 11.54], [2.52, 5.56, 12.34], [-11.69, 6.76, 12.64], [1.41, 2.71, 12.91], [-8.06, 7.4, 12.98], [-0.5, 3.19, 13.42], [-0.28, 5.2, 13.8], [-9.63, 9.75, 14.04], [3.54, 5.77, 14.23], [-10.65, 7.01, 14.55], [0.32, 2.93, 15.3], [-10.96, 8.86, 15.36], [0.42, 5.59, 15.84], [2.31, 4.69, 16.02], [-7.84, 6.21, 16.02], [-11.72, 7.51, 16.91], [-9.51, 9.03, 16.92], [-7.62, 8.13, 17.09], [3.76, 4.86, 17.58], [-0.33, 4.61, 17.63], [-8.9, 6.71, 18.38], [-10.74, 7.95, 18.7], [2.43, 3.97, 18.89], [0.27, 2.34, 19.14], [0.49, 4.35, 19.52], [-11.49, 6.32, 19.96], [-8.61, 11.01, 20.02], [-7.87, 6.97, 20.29], [-9.73, 8.16, 20.6], [-9.95, 10.1, 21.37], [1.24, 4.09, 21.44], [-10.88, 6.85, 21.88], [0.48, 1.33, 21.98], [3.3, 6.0, 22.03], [-8.42, 10.14, 22.98], [-10.76, 8.62, 23.03], [0.6, 3.1, 23.13], [0.83, 5.86, 23.58], [4.83, 6.03, 23.64], [-7.74, 7.97, 24.41], [-9.6, 9.17, 24.72], [3.49, 5.13, 24.99], [1.21, 3.63, 25.06], [1.54, 5.61, 25.49], [-10.55, 7.61, 25.93], [-0.4, 6.04, 26.15], [0.43, 2.04, 26.34], [-8.5, 9.41, 26.53], [2.37, 5.19, 27.29], [-8.96, 11.22, 27.21], [-10.01, 7.79, 28.03], [-8.01, 7.1, 28.13], [1.29, 2.38, 28.24], [-9.75, 9.71, 28.83], [-0.14, 4.77, 28.78], [1.88, 4.71, 29.3], [0.52, 0.98, 29.49], [-10.87, 6.66, 29.74], [-0.77, 1.87, 30.7], [-8.61, 10.06, 30.48], [-7.48, 6.47, 31.11], [-3.08, 6.32, 7.0], [-1.98, 1.91, 7.74], [-1.38, 3.78, 7.89], [-3.87, 2.6, 7.77], [-3.78, 4.72, 8.17], [-5.62, 5.73, 8.55], [0.29, 7.66, 9.34], [-0.85, 1.6, 9.38], [-6.78, 4.45, 9.73], [-2.62, 5.1, 9.9], [-4.98, 3.54, 10.0], [-3.28, 1.54, 10.86], [-0.49, 6.22, 10.96], [3.69, 6.83, 11.09], [-1.26, 3.48, 11.49], [-3.43, 3.62, 11.54], [-3.66, 5.56, 12.34], [0.67, 6.76, 12.64], [-4.77, 2.71, 12.91], [-0.87, 1.21, 12.98], [-6.68, 3.19, 13.42], [-6.45, 5.2, 13.8], [-2.44, 3.56, 14.04], [-2.63, 5.77, 14.23], [1.7, 7.01, 14.55], [-5.86, 2.93, 15.3], [-3.77, 2.67, 15.36], [-5.76, 5.59, 15.84], [-3.87, 4.69, 16.02], [4.52, 6.21, 16.02], [0.64, 7.51, 16.91], [-2.32, 2.85, 16.92], [-0.43, 1.95, 17.09], [-2.41, 4.86, 17.58], [-6.5, 4.61, 17.63], [3.46, 6.71, 18.38], [-3.55, 1.77, 18.7], [-3.75, 3.97, 18.89], [-0.74, 8.52, 19.14], [-5.68, 4.35, 19.52], [0.86, 6.32, 19.96], [-1.42, 4.83, 20.02], [-0.68, 0.78, 20.29], [-2.54, 1.98, 20.6], [-2.76, 3.92, 21.37], [-4.93, 4.09, 21.44], [1.47, 6.85, 21.88], [-0.53, 7.51, 21.98], [-2.87, 6.0, 22.03], [-1.23, 3.95, 22.98], [-3.57, 2.44, 23.03], [-5.58, 3.1, 23.13], [-5.35, 5.86, 23.58], [-1.34, 6.03, 23.64], [-0.55, 1.79, 24.41], [-2.42, 2.99, 24.72], [-2.69, 5.13, 24.99], [-4.97, 3.63, 25.06], [-4.58, 5.64, 25.47], [1.77, 7.61, 25.87], [-6.54, 5.99, 26.08], [-0.54, 8.22, 26.29], [-1.45, 3.23, 26.63], [-3.74, 5.42, 27.33], [-1.68, 5.07, 27.44], [-2.75, 1.87, 27.92], [-0.9, 0.85, 27.92], [-4.83, 2.53, 28.08], [-2.6, 3.81, 29.02], [-6.56, 5.1, 28.83], [-4.57, 4.49, 29.09], [-0.24, 7.31, 29.75], [1.66, 6.83, 29.46], [-5.52, 2.96, 30.61], [-1.11, 3.9, 30.44], [3.0, 4.75, 31.16], [-6.73, 10.19, 46.8], [-8.1, 12.25, 45.85], [-11.49, 5.72, 43.7], [-8.5, 10.53, 43.69], [-6.73, 10.18, 41.54], [-8.1, 12.24, 40.66], [-6.73, 10.18, 38.69], [-8.1, 12.25, 37.81], [-11.5, 5.71, 35.63], [-8.52, 10.52, 35.6], [-6.68, 10.11, 33.48], [-7.94, 12.17, 32.46], [3.09, 4.69, 46.8], [1.72, 6.75, 45.85], [3.5, 6.4, 43.7], [1.32, 5.03, 43.69], [3.09, 4.69, 41.54], [1.73, 6.75, 40.66], [3.09, 4.69, 38.69], [1.72, 6.75, 37.81], [3.5, 6.41, 35.59], [1.33, 5.05, 35.59], [3.02, 4.74, 33.28], [1.75, 6.91, 32.56], [-0.45, 5.38, 46.8], [-1.82, 7.44, 45.85], [-0.05, 7.09, 43.7], [-2.23, 5.72, 43.69], [-0.45, 5.37, 41.54], [-1.82, 7.44, 40.66], [-0.45, 5.38, 38.69], [-1.82, 7.44, 37.81], [-0.04, 7.1, 35.63], [-2.19, 5.72, 35.63], [-0.43, 5.5, 33.34], [-1.96, 7.56, 32.62], [-4.0, 6.06, 46.8], [-5.36, 8.12, 45.85], [-3.59, 7.78, 43.7], [-5.77, 6.41, 43.69], [-4.0, 6.06, 41.54], [-5.36, 8.12, 40.66], [-4.0, 6.06, 38.69], [-5.36, 8.12, 37.81], [-3.6, 7.76, 35.7], [-5.78, 6.4, 35.65], [-3.97, 6.11, 33.54], [-5.28, 8.08, 32.65], [-7.54, 6.75, 46.8], [-8.91, 8.81, 45.85], [-7.14, 8.47, 43.7], [-9.31, 7.09, 43.69], [-7.54, 6.75, 41.54], [-8.91, 8.81, 40.66], [-7.54, 6.75, 38.69], [-8.91, 8.81, 37.81], [-7.15, 8.45, 35.64], [-9.32, 7.09, 35.62], [-7.52, 6.73, 33.37], [-8.94, 8.75, 32.63], [-11.09, 7.44, 46.8], [0.91, 3.32, 45.85], [-10.68, 9.15, 43.7], [0.51, 1.6, 43.69], [-11.08, 7.44, 41.54], [0.92, 3.31, 40.66], [-11.09, 7.44, 38.69], [0.91, 3.31, 37.81], [-10.69, 9.17, 35.6], [0.5, 1.59, 35.61], [-11.07, 7.4, 33.47], [0.92, 3.29, 32.53], [-1.26, 1.94, 46.8], [-2.63, 4.0, 45.85], [-0.86, 3.66, 43.7], [-3.04, 2.28, 43.69], [-1.26, 1.94, 41.54], [-2.63, 4.0, 40.66], [-1.26, 1.94, 38.69], [-2.63, 4.0, 37.81], [-0.85, 3.67, 35.58], [-3.01, 2.29, 35.62], [-1.22, 1.91, 33.36], [-2.67, 4.03, 32.52], [-4.81, 2.63, 46.8], [-6.18, 4.69, 45.85], [-4.4, 4.34, 43.7], [-1.41, 9.15, 43.69], [-4.81, 2.63, 41.54], [-6.17, 4.69, 40.66], [-4.81, 2.63, 38.69], [-6.17, 4.69, 37.81], [-4.39, 4.34, 35.65], [-1.4, 9.16, 35.68], [-4.83, 2.62, 33.48], [-6.17, 4.65, 32.78], [-3.19, 9.5, 46.8], [-9.72, 5.38, 45.85], [-7.95, 5.03, 43.7], [-4.96, 9.84, 43.69], [-3.18, 9.5, 41.54], [-9.72, 5.37, 40.66], [-3.19, 9.5, 38.69], [-9.72, 5.38, 37.81], [-7.95, 5.06, 35.66], [-4.98, 9.84, 35.68], [-3.24, 9.49, 33.62], [-9.75, 5.26, 32.51]], "largest_force_eV_per_A": 0.022}, "notes_on_the_results": {"warnings": ["In₄Sn₃O₁₂'s bare levels, and so the dipole, are those of its partly filled plane, and may be far from a real surface's. So may the line-up, where the crystals hardly bond.", "The Fermi level has reached r²SCAN's own conduction band, whose carriers hold it back, so the barriers are less sure. The edges are read just behind the relaxed atoms.", "A negative barrier's size isn't reliable, since the edges were corrected after the charge had settled, and the k-mesh misses the band's extremum. It means that there is little or no barrier, and that the other is about the gap.", "ZrSiS has few states at its Fermi level, which its faces, strain or doping can therefore move, and it's calculated without spin–orbit coupling.", "The joined cell has rearranged, moving an atom of O in In₄Sn₃O₁₂ by 2.2 Å, and another search could end elsewhere."]}, "run_times": ["structure search with the learned potential PET-MAD and D3 (336 atoms): 1,704 s on 16 vCPUs (AMD EPYC).", "r²SCAN+rVV10 potentials and edges of a bulk crystal in our DFT code (38 atoms): 14 s on 16 vCPUs (AMD EPYC).", "HSE06 band edges of a bulk crystal in our DFT code (38 atoms): 17 s on 60 vCPUs (AMD EPYC).", "r²SCAN+rVV10 relaxation of a slab in our DFT code, 7 runs (108 to 336 atoms): 98 to 1,858 s each on 16 vCPUs (AMD EPYC, Intel Xeon).", "r²SCAN+rVV10 single point of a slab in our DFT code, 3 runs (336 atoms): 367 to 547 s each on 60 vCPUs (Intel Xeon).", "r²SCAN+rVV10 single point of a slab in our DFT code, 4 runs (108 to 228 atoms): 87 to 368 s each on 16 vCPUs (AMD EPYC, Intel Xeon)."]}